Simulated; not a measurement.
{"formula": "Ba4LaIr3O12", "space_group": "C2/m", "property": "Bader charges", "method": {"name": "r²SCAN, with Bader's analysis of the density", "program": "our DFT code", "known_error": "In our tests on over 100 crystals, our DFT code's and VASP's mean charges of an element differed by 0.01 e in the median, and by about 0.3 e at most, in perchlorates, where our DFT code's match a calculation with all the electrons."}, "notes": ["Sites are numbered by element in the order of the structure's list, and are given only where an element's atoms differ by 0.05 e or more.", "A Bader charge is not an oxidation state: in a salt it's usually smaller, and in an alloy it also counts how the atoms share the space.", "Our own script averages the atoms' charges, and gives any maximum of the density on a bond between two like atoms of a non-metal or metalloid to those atoms.", "The values leave out spin–orbit coupling.", "The remaining notes are on the crystal's structure and ground state.", "The ground state's two gaps alone don't show whether spin–orbit coupling has inverted the bands.", "The magnetic orders were compared without spin–orbit coupling, which is strong on Ir, and can change which is lowest.", "r²SCAN can choose the wrong magnetic order, or give one to a crystal that really has none."], "caution": "The crystal's structure or ground state is in some doubt; see the notes after the results.", "values": {"mean_charges_e": {"Ba": 1.62, "La": 2.08, "Ir": 1.75, "O": -1.15}, "charges_of_unlike_sites_e": {"Ir1": 1.6, "Ir2": 1.82, "O1": -1.16, "O2": -1.09, "O3": -1.21, "O4": -1.12}, "mean_basin_volumes_Å3": {"Ba": 23.6, "La": 17.4, "Ir": 11.5, "O": 13.4}}, "structure": {"cell": {"a": 10.251, "b": 5.995, "c": 10.751, "beta": 111.83}, "sites": [["Ba", "4i", 0.1281, 0, 0.3905], ["Ba", "4i", 0.2732, 0, 0.8428], ["La", "2a", 0, 0, 0], ["Ir", "2d", 0, 0.5, 0.5], ["Ir", "4i", 0.4324, 0, 0.2482], ["O", "4i", 0.2473, 0, 0.1127], ["O", "4i", 0.374, 0, 0.6061], ["O", "8j", 0.0111, 0.2641, 0.8465], ["O", "8j", 0.1129, 0.2637, 0.6328]], "relaxed_in": "r²SCAN", "starting_structure": "a guess, made by putting other elements into another crystal's structure, and relaxing or resizing it with learned potentials"}, "ground_state": {"method": "r²SCAN", "program": "our DFT code", "energy_above_hull_meV_per_atom": 0, "magnetic_order": "antiferromagnetic"}, "notes_on_the_results": {"notes": ["The remaining notes are on the crystal's structure and ground state.", "Without a U, the gap in r²SCAN of a compound with moments on an open d shell can be several times too narrow."]}, "run_times": {"this_property": ["Our DFT code, r²SCAN single point with Bader charges (20 atoms, 400 k-points, spin-polarised): 2.7 min on 16 vCPUs (AMD EPYC)."]}}